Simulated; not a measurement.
{"material": "Pca2₁ CoAsS(010) on F-43m ZnSe(100)", "family": "junctions of semiconductors and insulators", "design": {"substrate": "ZnSe", "film": "CoAsS", "fit": 1}, "method": "One abrupt interface between two stoichiometric slabs in vacuum, at 0 K, with the film strained to the substrate. Indices are on the axes of each space group's standard setting. Each crystal was relaxed beforehand in r²SCAN+rVV10 in VASP. The learned potential PET-MAD ranked its faces and endings, and with D3 chose the arrangement, and but for magnetic metals and some other magnets set the film's thinning and inner displacements and each slab's far face, which DFT holds as they are. r²SCAN+rVV10 in our DFT code (PAW, 480 eV, dipole correction) relaxed up to 6 Å on each side of the interface, and the same atoms of each slab alone, for up to three pairs of endings. The values are those of the pair with the highest work of separation less the cost of its two cuts, which is the potential's less what the bare slabs gain in DFT. Band edges are those of the unstrained bulk crystals in HSE06, plus any spin–orbit shift from r²SCAN in VASP, lined up by the atoms' potentials in each slab's middle, and followed to the interface along any field there.", "check_against_measurements": {"summary": "The valence offsets were compared with published measurements on 103 pairs, whatever face was measured, and the conduction offsets on 40, many of them derived from measured gaps. They were 0.91 and 0.93 eV off (root mean square). Half of the valence offsets were within 0.38 eV, but 19 missed by over 1 eV, and the worst by 3.9 eV. Sorted afterwards, those with a face that is said to be made neutral by a partly filled plane, or with a warning of a field, did no better than predicting no change, and those with a gap of over 6 eV were about 1.2 eV off. The work and the dipole are unchecked. About a fifth of the library was added after this comparison: most of its magnets, ordered alloys and semimetals, every crystal of over 24 atoms, and those with Pr, Nd or a noble gas.", "properties": {"valence offset": {"bar": "missed, with a mean error in a change of 0.92 eV, against a bar of 0.35 and 1.76 for predicting no change", "least_change_taken_as_resolved": "0.95 eV"}, "conduction offset": {"bar": "missed, with a mean error in a change of 0.70 eV, against a bar of 0.35 and 1.42 for predicting no change", "least_change_taken_as_resolved": "0.95 eV"}}}, "known_limit": "Our DFT code often warns that a k-mesh, which is shifted off Γ, lacks the crystal's symmetry. For 107 bulk crystals with that warning, the HSE06 gaps were within 0.1 eV of VASP's. Its effect on the slabs is untested.", "warnings": ["Nothing tests how far the two crystals would react in time, or whether this interface could be grown. Other faces, endings or oxygen contents can give very different values."], "caution": "Some of these results are doubtful; see the notes after them.", "substrate": {"formula": "ZnSe", "space_group": "F-43m", "lattice_lengths_A": [5.645, 5.645, 5.645], "face": "(100)", "cells_in_the_ending": 2, "outer_planes_before_relaxing": "Zn, Se₂ at 1.4 Å, Zn₂ at 2.8 Å", "on_the_relaxed_bare_face": "each element's outermost atom lies at a depth of 0.0 Å for Zn and 0.1 Å for Se", "hse06_gap_eV": 2.34, "r2scan_rvv10_gap_without_spin_orbit_coupling_eV": 1.87, "spin_orbit_coupling_included": true, "bare_ionisation_energy_eV": 5.85, "bare_electron_affinity_eV": 3.51}, "film": {"formula": "CoAsS", "space_group": "Pca2_1", "lattice_lengths_A": [5.544, 5.55, 5.539], "face": "(010)", "cells_in_the_ending": 1, "outer_planes_before_relaxing": "S₂, Co₂ at 0.6 Å, As₂ at 1.3 Å, As₂ at 2.8 Å", "on_the_relaxed_bare_face": "each element's outermost atom lies at a depth of 0.0 Å for S, 0.7 Å for Co and 1.2 Å for As", "note": "The lattice lengths are the unstrained crystal's, and the bare levels the strained film's.", "hse06_gap_eV": 1.78, "r2scan_rvv10_gap_without_spin_orbit_coupling_eV": 1.12, "spin_orbit_coupling_included": true, "bare_ionisation_energy_eV": 6.12, "bare_electron_affinity_eV": 4.34}, "fit": "1 cell of CoAsS(010) on 2 of ZnSe(100), with [100] along [001], in 31.9 Å² and 76 atoms; the film is strained by +1.9% and +1.8% in the plane and −0.5% along its normal", "values": {"valence_offset_eV": 0.24, "conduction_offset_eV": -0.32, "work_of_separation_J_per_m2": 0.86, "shortest_distance_across_A": 2.39, "interface_dipole_eV": 0.51, "alignment": "straddling (type I), with the lower conduction edge in CoAsS and the higher valence edge in CoAsS"}, "standard_errors": {}, "definitions": {"valence_offset_eV": "The film's valence edge less the substrate's.", "conduction_offset_eV": "The film's conduction edge less the substrate's.", "work_of_separation_J_per_m2": "The energy to part the interface into two relaxed slabs, with the film still strained.", "shortest_distance_across_A": "The shortest distance between an atom of the substrate and one of the film.", "interface_dipole_eV": "How far joining raises the film's levels against the substrate's, from where a common vacuum level puts them."}, "search": ["the learned potential PET-MAD, with D3's dispersion, relaxed 32 placings of 2 pairs of endings, and has a work of separation of 0.88 J/m² for this one", "ZnSe(100) is made neutral by a partly filled outer plane, and ends, before relaxing and in 2 cells of its face, in Zn, Se₂ at 1.4 Å, Zn₂ at 2.8 Å", "CoAsS ends, before relaxing and in one cell of its face, in S₂, Co₂ at 0.6 Å, As₂ at 1.3 Å, As₂ at 2.8 Å"], "other_endings": ["in the same DFT with ZnSe ending in Se, Zn₂ at 1.4 Å, Se₂ at 2.8 Å, which ranks 0.33 J/m² behind: valence offset −0.11 eV, conduction offset −0.67 eV, dipole −1.23 eV and work of separation 0.81 J/m², with a bare ionisation energy of 7.24 eV for ZnSe and Co–Se nearest across (its joined cell's furthest atom, of Se, moved 1.08 Å)"], "bonding": "shortest distance across 2.39 Å (S–Zn, the film's atom first); contacts within 1.17 times their covalent radii and 0.7 Å of both atoms' shortest: S–Zn 6.3 per nm² at 2.39–2.52 Å, Co–Se 6.3 per nm² at 2.66–2.77 Å", "structure": {"cell_A": [[3.991, 3.991, 0.0], [-3.991, 3.991, 0.0], [0.0, 0.0, 53.76]], "symbols": "Zn Se Se Zn Zn Se Se Zn Zn Se Se Zn Zn Se Se Zn Zn Se Se Zn Zn Se Se Zn Zn Se Se Zn S S Co Co As As As As Co Co S S S S Co Co As As As As Co Co S S S S Co Co As As As As Co Co S S S S Co Co As As As As Co Co S S", "substrate_atoms": 28, "positions_from_the_learned_potential_A": [[1.99, 2.0, 7.06], [-0.25, 2.0, 7.19], [0.24, 5.99, 7.18], [3.99, 3.99, 8.65], [-0.0, 3.99, 8.65], [1.99, 3.98, 10.08], [-2.0, 4.0, 10.08], [2.0, 2.0, 11.49], [2.0, 5.99, 11.49], [-0.0, 2.0, 12.9], [-0.0, 5.99, 12.9], [0.0, 0.0, 14.31], [0.0, 3.99, 14.31], [2.0, 3.99, 15.72], [-2.0, 3.99, 15.72], [2.0, 2.0, 17.13], [-2.0, 2.0, 17.13], [0.0, 2.0, 18.55], [0.0, 5.99, 18.55], [3.98, 3.99, 19.96], [0.02, 3.99, 19.93], [1.97, 3.96, 21.38], [-1.97, 4.03, 21.34], [-1.96, 5.95, 22.86], [-1.94, 2.04, 22.72], [-0.06, 1.66, 24.19], [0.1, 6.25, 24.19], [0.28, 3.94, 24.44], [-0.3, 1.29, 46.7], [0.73, 6.32, 46.7], [-2.42, 4.3, 46.05], [1.72, 4.45, 46.05], [-0.32, 3.32, 45.57], [-1.3, 6.34, 45.56], [-3.3, 4.35, 43.98], [1.66, 5.32, 43.98], [-0.31, 2.4, 43.31], [-0.37, 6.33, 43.31], [-1.37, 4.35, 42.72], [1.66, 3.39, 42.72], [-0.34, 1.41, 41.27], [0.61, 6.35, 41.27], [-2.35, 4.34, 40.67], [1.68, 4.37, 40.67], [-0.33, 3.31, 39.96], [-1.29, 6.34, 39.96], [-3.28, 4.35, 38.51], [1.67, 5.3, 38.51], [-0.32, 2.38, 37.8], [-0.35, 6.34, 37.8], [-1.39, 4.36, 37.2], [1.66, 3.41, 37.2], [-0.34, 1.41, 35.75], [0.61, 6.35, 35.75], [-2.35, 4.34, 35.15], [1.68, 4.37, 35.15], [-0.33, 3.31, 34.44], [-1.29, 6.34, 34.44], [-3.28, 4.35, 32.99], [1.67, 5.3, 32.99], [-0.32, 2.38, 32.28], [-0.35, 6.34, 32.28], [-1.39, 4.36, 31.68], [1.66, 3.41, 31.68], [-0.33, 1.4, 30.24], [0.62, 6.35, 30.23], [-2.36, 4.33, 29.63], [1.68, 4.39, 29.63], [-0.33, 3.31, 28.95], [-1.28, 6.34, 28.94], [-3.31, 4.34, 27.44], [1.67, 5.35, 27.45], [-0.29, 2.41, 26.83], [-0.39, 6.32, 26.79], [-1.34, 4.33, 26.29], [1.69, 3.38, 26.29]], "relaxed_positions_A": [[1.99, 2.0, 7.06], [-0.25, 2.0, 7.19], [0.24, 5.99, 7.18], [3.99, 3.99, 8.65], [-0.0, 3.99, 8.65], [1.99, 3.98, 10.08], [-2.0, 4.0, 10.08], [2.0, 2.0, 11.49], [2.0, 5.99, 11.49], [0.0, 2.0, 12.9], [0.0, 5.99, 12.9], [0.0, 0.0, 14.31], [0.0, 3.99, 14.31], [2.0, 3.99, 15.72], [-2.0, 3.99, 15.72], [2.0, 2.0, 17.13], [-2.0, 2.0, 17.13], [0.0, 2.0, 18.55], [0.0, 5.99, 18.55], [3.98, 3.99, 19.97], [0.02, 3.99, 19.94], [1.97, 3.96, 21.38], [-1.97, 4.04, 21.34], [-1.95, 5.95, 22.88], [-1.94, 2.04, 22.71], [-0.07, 1.64, 24.19], [0.12, 6.26, 24.19], [0.3, 3.94, 24.43], [-0.31, 1.29, 46.72], [0.73, 6.32, 46.72], [-2.43, 4.3, 46.07], [1.72, 4.45, 46.08], [-0.33, 3.32, 45.59], [-1.3, 6.34, 45.58], [-3.31, 4.36, 44.0], [1.66, 5.33, 44.0], [-0.32, 2.4, 43.33], [-0.38, 6.33, 43.33], [-1.37, 4.35, 42.74], [1.66, 3.39, 42.74], [-0.34, 1.41, 41.29], [0.61, 6.35, 41.29], [-2.36, 4.34, 40.69], [1.68, 4.37, 40.69], [-0.33, 3.31, 39.98], [-1.29, 6.35, 39.98], [-3.29, 4.35, 38.53], [1.66, 5.31, 38.53], [-0.32, 2.38, 37.82], [-0.36, 6.34, 37.82], [-1.39, 4.36, 37.22], [1.66, 3.41, 37.22], [-0.34, 1.41, 35.77], [0.61, 6.35, 35.77], [-2.36, 4.34, 35.17], [1.68, 4.37, 35.17], [-0.33, 3.31, 34.46], [-1.29, 6.35, 34.46], [-3.29, 4.35, 33.01], [1.66, 5.31, 33.01], [-0.32, 2.38, 32.3], [-0.36, 6.34, 32.3], [-1.39, 4.36, 31.7], [1.66, 3.41, 31.7], [-0.34, 1.41, 30.25], [0.61, 6.35, 30.24], [-2.37, 4.33, 29.64], [1.68, 4.38, 29.64], [-0.34, 3.32, 28.95], [-1.29, 6.34, 28.95], [-3.32, 4.33, 27.44], [1.67, 5.34, 27.45], [-0.3, 2.41, 26.84], [-0.4, 6.31, 26.81], [-1.35, 4.32, 26.29], [1.7, 3.37, 26.29]], "largest_force_eV_per_A": 0.026}, "notes_on_the_results": {"warnings": ["ZnSe's bare levels, and so the dipole, are those of its partly filled plane, and may be far from a real surface's. So may the line-up, where the crystals hardly bond.", "The joined cell has rearranged, moving an atom of Zn in ZnSe by 1.2 Å, and another search could end elsewhere.", "Alone, the slab of ZnSe has rearranged, moving an atom of Zn by 1.2 Å, much as in the joined cell. Its bare levels are that slab's, and the work is measured against it."]}, "run_times": ["structure search with the learned potential PET-MAD and D3 (76 atoms): 180 s on 16 vCPUs (AMD EPYC).", "r²SCAN+rVV10 potentials and edges of a bulk crystal in our DFT code, 2 runs (2 to 12 atoms): 5 to 11 s each on 16 vCPUs (Intel Xeon).", "HSE06 band edges of a bulk crystal in our DFT code, 2 runs (2 to 12 atoms): 6 to 16 s each on 16 vCPUs (AMD EPYC).", "r²SCAN+rVV10 relaxation of a slab in our DFT code, 5 runs (28 to 76 atoms): 25 to 394 s each on 16 vCPUs (AMD EPYC, Intel Xeon).", "r²SCAN+rVV10 single point of a slab in our DFT code, 5 runs (28 to 76 atoms): 12 to 148 s each on 16 vCPUs (AMD EPYC, Intel Xeon)."]}